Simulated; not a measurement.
{"formula": "MgPd6Si4", "space_group": "P-6m2", "property": "orbital make-up of the electronic states", "method": {"name": "r²SCAN, with Löwdin's projections of the states", "program": "our DFT code", "known_error": "In our tests on 61 crystals, our DFT code and VASP agreed within 0.05 eV on a centre and 1 point on a share nine times in ten, but another choice of orbitals often changes a share by 10 to 60% of itself, and typically moves a centre by 0.1 eV, or by 0.3 for an early metal's d and 0.7 for a metal's p."}, "notes": ["Our DFT code projects the states on free atoms' orbitals, made orthogonal by Löwdin's method, and our own script averages over energy, so counts and shares are approximate.", "A shell's centre is the mean energy of the middle 80% of its filled states, over all its element's atoms, and its marks are the means around their 10% and 90% points. Its count includes its share of the bonds, so a formally empty shell has one too.", "Energies are from the Fermi level, and states are counted down to −12 eV, or −17 for Si 3p. A shell may have gaps between its marks, so its centre is a mean and needn't be a level. Weight in a distant band can pull a mark far out, and the centre too.", "Densities of states are of both spins, and are converged to about 5%, except beside narrow peaks and in dips. Those at the Fermi level are averaged over about 0.1 eV, so beside a steep edge they take in its tail.", "The rest of the states lies in shells that aren't named, such as most elements' outer s, or in no orbital, as between the atoms. Most metals' empty p shells aren't projected on, so their neighbours' counts and shares take in part of that weight."], "structure": {"cell": {"a": 7.297, "c": 3.56}, "sites": [["Mg", "1a", 0, 0, 0], ["Pd", "3j", 0.5349, 0.4651, 0], ["Pd", "3k", 0.1933, 0.8067, 0.5], ["Si", "1c", "1/3", "2/3", 0], ["Si", "3k", 0.8142, 0.1858, 0.5]], "relaxed_in": "r²SCAN", "starting_structure": "a guess, made by putting other elements into another crystal's structure, and relaxing or resizing it with learned potentials"}, "values": {"filled_shells": {"Pd 4d": {"electrons_per_atom": 9.3, "centre_eV": -4.26, "lower_mark_eV": -6.3, "upper_mark_eV": -2.5}, "Si 3p": {"electrons_per_atom": 2.9, "centre_eV": -4.38, "lower_mark_eV": -7.0, "upper_mark_eV": -0.8}}, "states_at_the_fermi_level_per_eV_per_atom": 0.29, "mean_states_per_eV_per_atom_in_ranges_from_the_fermi_level": {"−1.5 to 0 eV": 0.29, "−0.3 to 0 eV": 0.3, "0 to 0.3 eV": 0.27, "0 to 1.5 eV": 0.32}, "shares_at_the_fermi_level_percent": {"Si 3p": 47, "Pd 4d": 32, "the rest": 21}, "states_at_the_fermi_level_per_eV_per_atom_of_its_element": {"Pd 4d": 0.17, "Si 3p": 0.38}}, "ground_state": {"method": "r²SCAN", "program": "our DFT code", "energy_above_hull_meV_per_atom": 15, "magnetic_order": "none"}, "notes_on_the_results": {"notes": ["Within 1.5 eV of the Fermi level the density of states, per eV and atom and averaged over about 0.1 eV, is highest (0.43) at +0.70 eV. Within 1.5 eV of the Fermi level it is lowest (0.23) at +0.40 eV."]}, "run_times": {"this_property": ["Our DFT code, r²SCAN single point with density of states (11 atoms, 360 k-points, 2,178-point k-mesh for the density of states): 25 s on 16 vCPUs (AMD EPYC)."]}}